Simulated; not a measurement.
{"formula": "Pd3Pt2Al", "space_group": "Cmmm", "property": "plasma frequency and Fermi velocity", "method": {"name": "r²SCAN", "program": "The DFT code and BoltzTraP2 26.3.1", "known_error": "In our tests on 28 metals, its plasma frequencies missed the measured ones by 13% in the median and were mostly too high, most of all in the magnets Fe and FeSn, at 1.7 and 2.6 times the measured."}, "notes": ["BoltzTraP2 interpolated the bands from 2508 irreducible k-points. The sums over the Fermi surface are at 300 K, without spin–orbit coupling. The plasma frequency is Drude's, unscreened. All electrons are taken to have one mean free path λ, which isn't calculated. Correlations that make electrons heavier are left out."], "structure": {"cell": {"a": 3.923, "b": 11.481, "c": 3.916}, "sites": [["Pd", "2a", 0, 0, 0], ["Pd", "4j", 0, 0.1623, 0.5], ["Pt", "4i", 0, 0.337, 0], ["Al", "2c", 0.5, 0, 0.5]], "relaxed_in": "r²SCAN", "starting_structure": "a guess, made by putting other elements into another crystal's structure, and relaxing or resizing it with learned potentials"}, "values": {"plasma_frequency_eV": 5.08, "rms_fermi_velocity_1e5_m_per_s": 4.57, "resistivity_times_mean_free_path_1e-16_ohm_m2": 9.95, "lowest_plasma_frequency_eV": 4.53, "highest_plasma_frequency_eV": 5.87, "resistivity_times_mean_free_path_along_best_axis_1e-16_ohm_m2": 7.22, "resistivity_times_mean_free_path_along_worst_axis_1e-16_ohm_m2": 13.0}, "ground_state": {"method": "r²SCAN", "program": "dft", "energy_above_hull_meV_per_atom": 9, "magnetic_order": "none"}, "notes_on_the_results": {"notes": ["The plasma frequency is 5.87 eV along a, 4.73 along b and 4.53 along c, with a root mean square of 5.08. On their own k-mesh, these sums have 0.69 states per eV and atom at the Fermi level.", "The resistivity times λ is 7.22 × 10⁻¹⁶ Ω m² along a, 11.6 along b and 13.0 along c, with a harmonic mean of 9.95."]}, "run_times": {"this_property": ["r²SCAN single point with band energies, 4 runs (6 atoms, 480 k-points): from 16 s (bands at 149 k-points) to 25 s (bands at 320 k-points) on 4 vCPUs (AMD EPYC), summing to 90 s.", "r²SCAN single point with band energies, 4 runs (6 atoms, 480 k-points): from 8 s (bands at 375 k-points) to 15 s (bands at 1,254 k-points) on 16 vCPUs (AMD EPYC), summing to 43 s.", "BoltzTraP2, band interpolation and Boltzmann transport, 4 runs (6 atoms, 6 bands): from 8 s (149 irreducible k-points) to 34 s (2,508 irreducible k-points) on 4 vCPUs (AMD EPYC), summing to 61 s.", "Together these used 22 vCPU-minutes."]}}